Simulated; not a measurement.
{"reaction": "MoOCl3 + BH3 → MoH(BH2O)Cl3", "what": "Addition in the gas: the B–H bond of BH3 adds across Mo=O, with H going to Mo.", "about": "One reaction of two uncharged molecules in the gas. The first is a precursor for atomic layer or chemical vapour deposition, a fragment of one or the product of its earlier exchanges, and the other a co-reactant, etchant, by-product or radical that it may meet. Such reactions run where doses overlap, and are only analogues of those on a surface. The reaction was listed by rule, so the same pair may react faster in another way, and its molecules may never have been made. Each is taken as a monomer, though some, such as BH3 and many of Al's, dimerise. Formulas show which atoms are joined, and no multiple bonds.", "method": {"program": "PySCF 2.15.1, in Gaussian basis sets with density fitting. Elements beyond Kr have scalar-relativistic core potentials, and lighter ones no relativity.", "search": "The learned potential OrbMol-v2 searched each molecule's shapes, conformers and spins. It sought the path from random guesses with the bonds half made, and by drawing the free molecules together, and followed each saddle down on both sides. Isomers of one complex are taken to interconvert freely.", "structures": "The lowest few forms of each molecule and the lowest path's saddles were relaxed in ωB97X-D3(BJ), in def2-TZVP with def2-SVP on C and H. So were that path's intermediates, and the reactants' complex and the deepest one where the potential binds them by over 34 kJ/mol, in one whole spin. That functional also gave the harmonic vibrations (by finite differences), the dipoles, the Mayer bond orders and the Hirshfeld charges, whose free atoms are spherical, spin-restricted Hartree–Fock ones. A structure that is marked as repeated is ωB97X-V's instead, as are its vibrations.", "energies": "Single points on those structures in def2-TZVPD, with no counterpoise correction. ωB97M-V is the main method, and each molecule has the spin that is lowest in it. Open shells are unrestricted, and so is a singlet saddle, pair's complex or molecule with a partly filled d shell, where ωB97X-D3(BJ) finds that lower. Those states were tested for stability only in that functional, from which the others start. The d⁰ molecules of Cr, Ru and Os were tested too, unless a doubt says otherwise, but are taken as open shells only where all four functionals prefer that by 8 kJ/mol or more, since exact exchange favours it. Other singlet molecules are restricted and untested. r²SCAN has no exact exchange, and usually puts barriers too low. Spin–orbit coupling is left out, but for the levels of free O, OH and halogen atoms, which are from separate first-order PBE0 runs in our DFT code.", "CCSD(T)": "On restricted Hartree–Fock orbitals with a frozen core, in def2-TZVPP, plus MP2's change on going to def2-QZVPP. It isn't extrapolated to a complete basis. Transition metals' outer s and p shells, and the d shells of Ga to Br and In to I, are correlated in these valence bases with no counterpoise correction, which overbinds their saddles and complexes (by up to 26 kJ/mol, or 39%, in a few tests in MP2).", "thermal_terms": "Ideal gases at 1 bar, of rigid rotors with unscaled harmonic vibrations, each in one conformer. The entropy of modes under about 100 cm⁻¹ is damped by Grimme's formula. All the methods share these terms.", "rates": "Transition-state theory from the free reactants over each saddle, with Eckart's tunnelling. That is in series with their meeting, as hard spheres 5 Å across, and with the products' parting, by detailed balance with such a meeting (or for a single product, with its falling apart at kT/h). They're forward rates, in the limit of high pressure, with any complex in a steady state. An error of 10 kJ/mol changes one eightfold at 300 °C. The shared entropies' error can be tenfold too, and isn't in the spread."}, "known_errors": ["Against measurements on small molecules, ωB97M-V missed three of our five marks. Its reaction enthalpies are off by 7 kJ/mol on average (8%) in 27 cases with no transition metal, which passed, and by 20 (24%) in 14 with one, which missed. Its 16 rates of abstraction are off threefold on average, which passed. Its 12 other rates are off twentyfold, and their changes between like cases by 106%, which missed. The worst are its only two of transition metals: Ti(NMe2)4 with NH3 is ten million times too slow, for no known reason, and Fe(CO)4 with H2, which changes spin, 20,000 times too fast. Its 20 activation energies are off by 7 kJ/mol (42%), which missed. In that order CCSD(T), which lacks that Ti case, is off by 6%, 16%, elevenfold, eightfold and 21%. Four more cases have no calculated rate. Nearly all the rates are of silanes and germanes, and none is of Mo, W, Ru, Rh or Ir, nor of an exchange between centres, a silylation, an addition to an oxo or a transfer of O.", "In 47 random cases with a rate, most of them small, a separate search from other random starts gave one over ten times higher in 1 (2%), by 300,000 times, and over ten times lower in 2.", "DFT refines only the potential's lowest saddle for a stage, unless that fails. "], "molecules": {"MoOCl3": {"spin": "doublet", "charges_e": ["Mo +0.76"], "dipole_D": 0.93, "symmetry_number": 1}, "BH3": {"spin": "singlet", "reacting_bonds": ["B–H 1.20 Å, order 0.98"], "charges_e": ["B +0.18"], "dipole_D": 0.0, "symmetry_number": 6}, "MoH(BH2O)Cl3": {"repeated": "So it was repeated in ωB97X-V, which gave any structure and vibrations here. ", "spin": "doublet", "reacting_bonds": ["Mo–H 1.64 Å, order 0.92", "B–O 1.33 Å, order 1.35"], "charges_e": ["Mo +0.67", "B +0.23"], "dipole_D": 3.64, "symmetry_number": 1}}, "the_parted_bond_in_the_product": "B–H 2.90 Å, order 0.00", "reaction_enthalpy_at_298_K_kJ_mol": {"ωB97M-V": -80.4, "PW6B95-D3(BJ)": -84.1, "PBE0-D3(BJ)": -87.7, "r²SCAN-D4": -82.7, "CCSD(T)": -67.7, "range": "20.0 kJ/mol, 25% of their mean size", "signs": "agree"}, "of_which_zero_point_kJ_mol": 15.1, "reaction_entropy_at_298_K_J_mol_K": -165.0, "ωB97M-V_reaction_free_energy_at_1_bar_kJ_mol": {"100 °C": -18.9, "200 °C": -2.5, "300 °C": 13.8, "400 °C": 29.9}, "paths": [{"whole_spin": "doublet", "tries": 192, "path": "The lowest found. A lower one may exist.", "stages": [{"no_barrier": "On the potential the free reactants can fall together into an intermediate with both the old and the new bonds with no barrier. ωB97X-D3(BJ) single points at 20 places on that approach, from +4 to -83 kJ/mol over those molecules in their lowest spins, show none over 4 kJ/mol, though one between two of them wouldn't show, and that functional and basis tend to bind more than ωB97M-V does."}, {"saddle_between": "an intermediate with both the old and the new bonds and the product, by descents in DFT", "imaginary_mode_cm-1": "321i", "enthalpy_over_the_free_reactants_at_298_K_kJ_mol": {"ωB97M-V": -20.8, "PW6B95-D3(BJ)": -24.8, "PBE0-D3(BJ)": -28.7, "r²SCAN-D4": -24.2, "CCSD(T)": -8.3, "range": "20.4 kJ/mol, 96% of their mean size", "signs": "agree"}, "of_which_zero_point_kJ_mol": 8.5, "entropy_at_298_K_J_mol_K": -154.6, "parting": ["B–H 2.30 Å, order 0.09"], "forming": ["Mo–H 1.68 Å, order 0.83", "B–O 1.41 Å, order 0.97"], "charge_on_the_first_reactants_atoms_e": -0.06, "spin_on_them": 1.0, "structure_Å": "Mo 0.00 0.00 0.00; Cl 0.19 0.41 2.18; Cl 1.26 -1.91 -0.08; Cl -1.60 -1.23 -1.06; O 0.58 1.48 -0.83; B -0.46 2.39 -1.11; H -1.48 0.79 0.19; H -0.52 3.37 -0.43; H -1.15 2.17 -2.07"}], "lowest_complexes_found": [{"what": "the reactants' complex", "enthalpy_over_the_free_reactants_at_298_K_kJ_mol": {"ωB97M-V": -98.3, "PW6B95-D3(BJ)": -104.1, "PBE0-D3(BJ)": -112.5, "r²SCAN-D4": -104.4, "range": "14.2 kJ/mol, 14% of their mean size", "signs": "agree"}, "entropy_at_298_K_J_mol_K": -155.4, "parting": ["B–H 1.31 Å, order 0.55"], "forming": ["Mo–H 1.85 Å, order 0.40", "B–O 3.38 Å, order 0.00"], "other_bonds_between_the_two": ["Mo–B 2.56 Å, order 0.26", "Cl–B 1.93 Å, order 0.74"], "charge_on_the_first_reactants_atoms_e": 0.15, "spin_on_them": 0.98}, {"what": "an intermediate with both the old and the new bonds", "enthalpy_over_the_free_reactants_at_298_K_kJ_mol": {"ωB97M-V": -68.6, "PW6B95-D3(BJ)": -84.0, "PBE0-D3(BJ)": -88.7, "r²SCAN-D4": -89.3, "range": "20.7 kJ/mol, 25% of their mean size", "signs": "agree"}, "entropy_at_298_K_J_mol_K": -155.5, "parting": ["B–H 1.31 Å, order 0.57"], "forming": ["Mo–H 1.92 Å, order 0.37", "B–O 1.57 Å, order 0.66"], "other_bonds_between_the_two": ["Mo–B 2.40 Å, order 0.24"], "charge_on_the_first_reactants_atoms_e": 0.15, "spin_on_them": 0.99}]}], "rates": {"°C": [100, 200, 300, 400], "log10_rate_constant_cm3_per_molecule_and_s": {"ωB97M-V": [-11.6, -12.0, -12.3, -12.5], "PW6B95-D3(BJ)": [-11.0, -11.6, -11.9, -12.1], "PBE0-D3(BJ)": [-10.5, -11.2, -11.6, -11.8], "r²SCAN-D4": [-11.1, -11.7, -12.0, -12.2], "CCSD(T)": [-13.3, -13.4, -13.4, -13.4], "range": [2.8, 2.2, 1.8, 1.6]}, "ωB97M-V_log10_chance_per_collision": [-2.4, -2.9, -3.2, -3.4], "ωB97M-V_limited_at_300_°C_by": "a saddle", "ωB97M-V_tunnelling_factor_at_the_highest_saddle": [1.0, 1.0, 1.0, 1.0]}, "doubts": ["A single product has to lose its energy in collisions, so at a reactor's low pressure the rate can be far lower, or the product may fall apart in another way.", "Some of these results are doubtful; see the notes after them."], "notes_on_the_results": {"doubts": ["On the potential the doublet saddle's descent towards the products stops in a strained form, about 22 kJ/mol over them. The way between the two wasn't sought, so the barrier may be higher.", "Its highest saddle lies below the free reactants in electronic energy, where transition-state theory overstates the rate."]}, "run_times": ["search over shapes, conformers and spins, with the learned potential OrbMol-v2, 3 runs (4 to 9 atoms): 12 to 44 s each on 4 vCPUs (AMD EPYC).", "ωB97X-D3(BJ) relaxations and vibrations, and single points in four functionals, in PySCF (5 atoms): 859 s on 16 vCPUs (AMD EPYC).", "ωB97X-D3(BJ) relaxations and vibrations, and single points in four functionals, in PySCF (4 atoms): 14 s on 4 vCPUs (AMD EPYC).", "ωB97X-D3(BJ) relaxations and vibrations, and single points in four functionals, in PySCF (9 atoms): 1,497 s on 8 vCPUs (AMD EPYC).", "search for a reaction's path, with the learned potential OrbMol-v2, 2 runs (9 atoms): 174 to 260 s each on 16 vCPUs (AMD EPYC).", "ωB97X-D3(BJ) single points along a path, in PySCF (9 atoms): 874 s on 8 vCPUs (AMD EPYC).", "ωB97X-D3(BJ) saddle search and vibrations, and single points in four functionals, in PySCF (9 atoms): 2,624 s on 8 vCPUs (AMD EPYC).", "ωB97X-D3(BJ) relaxation of a complex, its vibrations, and single points in four functionals, in PySCF, 2 runs (9 atoms): 929 to 1,057 s each on 8 vCPUs (AMD EPYC, Intel Xeon).", "CCSD(T) in a triple-zeta basis, and MP2 in that and a quadruple-zeta one, in PySCF, 3 runs (5 to 9 atoms): 1,049 to 6,322 s each on 16 vCPUs (AMD EPYC).", "CCSD(T) in a triple-zeta basis, and MP2 in that and a quadruple-zeta one, in PySCF (4 atoms): 5 s on 4 vCPUs (AMD EPYC).", "ωB97X-V relaxations and vibrations, and single points in four functionals, in PySCF (9 atoms): 699 s on 32 vCPUs (AMD EPYC)."]}